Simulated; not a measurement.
{"material": "Fd-3m ZrMo₂(100) on P-3m1 GeSb₄Te₇(0001)", "family": "metals on semiconductors and insulators", "design": {"substrate": "GeSb4Te7", "film": "ZrMo2", "fit": 1}, "method": "Our DFT code. r²SCAN+rVV10 with PAW at 480 eV and a dipole correction, on two stoichiometric slabs that meet at one interface, in vacuum. A metal's slab is about 12 Å thick, and another's about 18 to 22 Å, or less in the densest crystals. The learned potential PET-MAD, with D3, thins the strained film, relaxes each slab's far face, and searches the placings of a few stored endings. It moves a magnetic metal, and some other magnets, only as a whole, and those thin as a usual metal does. For up to three pairs of endings, DFT then relaxes up to 6 Å on each side of the interface, with the rest of the film rigid, and the same atoms of each slab alone. The values are those of the pair with the highest work of separation less the cost of its two cuts, which is the potential's less what the bare slabs gain in DFT. Band edges are the unstrained bulk crystals' in HSE06, plus spin–orbit shifts from r²SCAN in VASP where an element is as heavy as Cu (in a magnet, only with Se, Br, Te or I). They are lined up by the atoms' potentials in each slab's middle, and followed to the interface along any field there. Where a metal's carriers enter r²SCAN's own bands, they are read just behind the relaxed atoms. The crystals were relaxed once beforehand in VASP's r²SCAN+rVV10, and PET-MAD ranked their faces.", "check_against_measurements": {"summary": "The barriers were compared with published measurements on 249 pairs, whatever face was measured and with a pair's two barriers related by its measured gap, and were 0.45 eV off for electrons and 0.53 for holes (root mean square), with the largest misses on wide gaps. Their differences between two substrates under one metal beat predicting none, though for electrons only narrowly without the gaps of over 5 eV, but those between two metals on one substrate didn't: they were 0.44 eV off against 0.38, though 70% of those measured at 0.2 eV or more had the right sign. The works were compared with those of 62 pairs, mostly from liquid drops on ceramics or glass and then raised by 28% (the median by which the solid metals' calculated surface energies exceed their liquids' measured surface tensions), and were 0.76 J/m² too high on average, most of all on nitrides, SiC and diamond, and their differences were worse than predicting none (1.04 against 0.54 J/m²). The dipole is unchecked. Where two metals' barriers were calculated to differ by 0.65 eV or more, the measured difference was typically a third of that, so a ranking of metals is the calculation's, and may not hold in real contacts. The 25 electron barriers that were calculated at 0.6 eV or less, with 1.5 eV or more for holes, were 0.5 eV too low on average. About a fifth of the library was added after this comparison: most of its magnets, ordered alloys and semimetals, every crystal of over 24 atoms, and those with Pr, Nd or a noble gas. Eleven electron barriers with those metals, seven of them Cr's, were then 0.77 eV off, or 0.43 without Cr on BN, which was 2.2 eV too low. Three more were stopped unfinished.", "properties": {"electron barrier": {"bar": "missed, with an error in a change of substrate of 0.63 eV, against a bar of 0.40 and 1.31 for predicting no change", "least_change_taken_as_resolved": "0.65 eV"}, "hole barrier": {"bar": "missed, with an error in a change of substrate of 0.80 eV, against a bar of 0.40 and 1.71 for predicting no change", "least_change_taken_as_resolved": "0.8 eV"}}, "failed": {"a barrier's change between two metals on one substrate": "an error of 0.44 eV, against a bar of 0.40 and 0.38 for predicting no change", "work of separation": "an error in a change of 1.04 J/m², against a bar of 0.45 and 0.54 for predicting no change"}}, "known_limit": "Against measurements of liquid metals on crystals with a gap, this method's works of separation did worse than predicting no change. They are those of ideal, clean faces, and can be many times the measured ones, above all on diamond, SiC and nitrides.", "no_result": "The band edges of bulk GeSb₄Te₇ couldn't be calculated, so no DFT was run on the interface. The electrons did not reach self-consistency.", "run_times": ["r²SCAN+rVV10 potentials and edges of a bulk crystal in our DFT code (12 atoms): 17 s on 16 vCPUs (AMD EPYC).", "HSE06 band edges of a bulk crystal in our DFT code (12 atoms): 36 s on 16 vCPUs (AMD EPYC).", "a step, with no result: 393 s on 16 vCPUs (AMD EPYC).", "structure search with the learned potential PET-MAD and D3 (213 atoms): 457 s on 16 vCPUs (AMD EPYC)."]}